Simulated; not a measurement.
{"property": "segregation of a dopant, solute or vacancy to a planar fault", "host": "Ge", "host_structure": "diamond-cubic", "fault": "intrinsic stacking fault on (1 1 1)", "guest": "In on a site of Ge, at a charge of −1", "series": ["Guests on sites of Ge at the intrinsic stacking fault on (1 1 1) in diamond-cubic Ge"], "definition": "A segregation energy is that of the cell with the guest at a site, less that with it at the reference, 12.7 Å from the fault's middle. A negative one means that the fault binds the guest. The cell has a uniform background of opposite charge, and no free carriers. The record is for this charge alone, which needn't be the stable one.", "method": "r²SCAN in VASP 6.6.1, with plane waves and PAW, in a fixed periodic cell of 192 sites, in which the faults lie 26 Å apart and the guest 13.9 Å from its images. The learned potential PET-MAD, which knows no charge, relaxed 20 starts, with the guest or its neighbours pushed off each site. r²SCAN relaxed every atom, from each ideal site, shaken and without symmetry. It took the PAW files Ge and In_d, and our own optimiser moved the atoms. Any Bader charges are critic2's, on VASP's grid, and any moments are within the PAW spheres. The plane waves had a cutoff of 350 eV, with Gaussian smearing of 0.01 eV, and energies are taken to zero width. The k-mesh was 2×2×1, shifted off Γ. Each final structure was run with and without spin, unless it had closed shells and a gap of over 0.4 eV, and the lower state kept. HSE06 and PBEsol repeated the main sites as single points on r²SCAN's structures, at 350 and 350 eV. The structures were scaled by 1.004 for PBEsol, which brings the pure host to that functional's own volume. HSE06 began from r²SCAN's spin, at the one k-point (¼, ¼, ¼) and with a coarser grid for the orbitals, and its energies add r²SCAN's change from those to its own mesh and grid. There is no spin–orbit coupling, and no vibration or temperature. Neighbours are listed out to 3.00 Å, or to 1.22 times the nearest one's distance if that is more. The clean fault's and the perfect crystal's values are from smaller cells, with their own meshes and cutoffs. VASP's warning BRMIX is harmless where it comes from starting a charged cell with neutral atoms' densities.", "known_errors": "No segregation energy has been checked against a measurement. Wider or longer cells moved ten guests' energies by 0.003 eV (3%) on average, and at most by 0.019. A search with about three times the starts, and harder shakes, changed one of 32 cases drawn at random by over 0.01 eV: an interstitial H, by 0.08. None of those guests had a lone pair. Any checks and tests that are quoted were made in another program, our DFT code, on like cells. On 33 cases in semiconductors, the two programs' segregation energies differed on average by 0.005 eV (2%) in r²SCAN and 0.004 (2%) in HSE06, and at most by 0.04 of 1.5 eV.", "segregation_energy_on_the_site_nearest_the_fault's_middle_eV": {"r2SCAN": -0.035, "HSE06": -0.034, "PBEsol": -0.023}, "agreement": "The methods agree on the sign. They span 0.012, or 39% of their mean size.", "sites": [{"height_ang": -0.41, "segregation_energy_eV": {"r2SCAN": -0.035, "HSE06": -0.034, "PBEsol": -0.023}, "r2SCAN": {"without_the_guest": {"stacking": "hexagonal", "neighbours_ang": "3 Ge at 2.462, 1 Ge at 2.476"}, "neighbours_ang": "3 Ge at 2.568, 1 Ge at 2.576", "move_off_the_site_ang": 0.01, "bader_charge_e": 0.4, "gap_on_a_mesh_that_misses_the_band_edges_eV": 0.73}}, {"height_ang": -2.89, "segregation_energy_eV": {"r2SCAN": -0.027, "HSE06": -0.028, "PBEsol": -0.02}, "r2SCAN": {"without_the_guest": {"stacking": "hexagonal", "neighbours_ang": "3 Ge at 2.460, 1 Ge at 2.476"}, "neighbours_ang": "3 Ge at 2.562, 1 Ge at 2.574", "move_off_the_site_ang": 0.0, "bader_charge_e": 0.4, "gap_on_a_mesh_that_misses_the_band_edges_eV": 0.76}}, {"height_ang": -3.71, "segregation_energy_eV": {"r2SCAN": 0.001}, "r2SCAN": {"without_the_guest": {"stacking": "cubic", "neighbours_ang": "4 Ge at 2.460"}, "neighbours_ang": "4 Ge at 2.563", "move_off_the_site_ang": 0.0, "bader_charge_e": 0.4, "gap_on_a_mesh_that_misses_the_band_edges_eV": 0.75}}, {"height_ang": -10.27, "segregation_energy_eV": {"r2SCAN": -0.001}, "r2SCAN": {"without_the_guest": {"stacking": "cubic", "neighbours_ang": "4 Ge at 2.459"}, "neighbours_ang": "4 Ge at 2.560", "move_off_the_site_ang": 0.0, "bader_charge_e": 0.4, "gap_on_a_mesh_that_misses_the_band_edges_eV": 0.82}}, {"height_ang": -12.73, "role": "the reference", "stands_at_eV": 0.0, "r2SCAN": {"without_the_guest": {"stacking": "cubic", "neighbours_ang": "4 Ge at 2.459"}, "neighbours_ang": "3 Ge at 2.559, 1 Ge at 2.564", "move_off_the_site_ang": 0.0, "bader_charge_e": 0.4, "gap_on_a_mesh_that_misses_the_band_edges_eV": 0.83}}], "clean_fault_r2SCAN": {"energy_mJ_per_m2": 77.3, "expansion_along_the_normal_ang": 0.038, "volume_for_each_site_ang3": 22.94}, "perfect_crystal_r2SCAN": {"space_group": "Fd-3m (227)", "unstrained_cell_to_which_the_indices_refer": {"a_ang": 5.68, "b_ang": 5.68, "c_ang": 5.68, "alpha": 90.0, "beta": 90.0, "gamma": 90.0}, "bulk_modulus_at_fixed_shape_and_sites_GPa": 73, "unstrained_gap_on_its_own_denser_mesh_eV": 0.37}, "structures_r2SCAN": {"about": "The atoms are those nearest the guest, in Å from it, with z along the fault's normal.", "cell_ang": [[12.049, -6.957, 0.0], [0.0, 13.913, 0.0], [0.0, 0.0, 26.272]], "at_a_height_of_-0.41_ang": ["In 0.000 0.000 0.000", "Ge 2.092 1.208 0.870", "Ge -0.001 -2.417 0.869", "Ge -2.093 1.207 0.870", "Ge -0.001 -0.001 -2.576", "Ge 2.002 -3.517 0.027", "Ge -2.045 3.492 0.027", "Ge 2.046 3.493 0.027", "Ge -2.002 -3.518 0.027", "Ge -4.048 0.026 0.027", "Ge 4.048 0.026 0.027", "Ge 2.007 1.158 -3.327", "Ge -0.001 -2.320 -3.327", "Ge -2.010 1.159 -3.327", "Ge 2.036 1.176 3.324", "Ge 0.000 -2.351 3.324", "Ge -2.036 1.176 3.324", "Ge 0.001 0.001 4.097"], "at_the_reference": ["In 0.000 0.000 0.000", "Ge 2.090 1.206 -0.851", "Ge 0.000 -2.413 -0.851", "Ge -2.090 1.206 -0.851", "Ge 0.000 0.000 2.564", "Ge 2.005 -3.514 -0.015", "Ge -4.045 0.021 -0.015", "Ge -2.040 3.492 -0.015", "Ge 2.040 1.178 -3.289", "Ge 2.042 3.493 -0.015", "Ge 4.046 0.021 -0.015", "Ge -2.008 -1.159 3.316", "Ge -2.004 -3.515 -0.015", "Ge 0.000 -2.356 -3.289", "Ge -2.041 1.178 -3.289", "Ge 2.009 -1.159 3.316", "Ge 0.001 2.319 3.316"]}, "run_times": ["r²SCAN relaxation of the perfect crystal, in VASP (2 atoms): 169 s on 16 vCPUs (AMD EPYC).", "r²SCAN relaxation of a fault, with single points of it and of the perfect crystal, in VASP (16 atoms): 243 s on 32 vCPUs (AMD EPYC).", "a search of a guest's sites and forms on the learned potential PET-MAD (192 atoms): 107 s on 16 vCPUs (AMD EPYC).", "r²SCAN runs of the wide cell without a guest, in VASP, 2 runs (192 atoms): 565 to 1,916 s each on 32 vCPUs (AMD EPYC, Intel Xeon).", "r²SCAN relaxation and single point of a guest at one site, in VASP, 5 runs (192 atoms): 940 to 1,639 s each on 32 vCPUs (AMD EPYC, Intel Xeon).", "HSE06 single points on r²SCAN's structures, in VASP, 3 runs (192 atoms): 1,804 to 2,623 s each on 32 vCPUs (AMD EPYC).", "PBEsol search for the perfect crystal's volume, in VASP (2 atoms): 15 s on 16 vCPUs (AMD EPYC).", "PBEsol single points on r²SCAN's structures, in VASP, 3 runs (192 atoms): 241 to 929 s each on 32 vCPUs (AMD EPYC, Intel Xeon)."]}